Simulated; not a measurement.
{"series": "Thermal ALD on TaSi₂(10-12) with SiH3N(CH3)2", "what_changes": "the metal's precursor", "about": "These values are gathered from the members' own records, and the series may have further members that aren't given here. A pair of members is compared in the methods that have both. The methods disagree on it if two put it in opposite orders, each by more than any stated margin, and it's otherwise too close to tell if one is within that margin. Signs are counted likewise. A percentage is null where the mean size is within the margin. Agreement between methods doesn't show that they're right.", "quantities": [{"quantity": "the lowest temperature at which the precursor by itself goes on depositing its metal, or a carbide, nitride, oxide or phosphide of it, in K", "methods_and_checks": ["Our own mean-field simulations of thermal ALD on one face of the film, every 25 °C from 50 to 650 °C, with rate constants from plane-wave DFT: rev-vdW-DF2's structures and vibrations, and each functional's single points. Doses are 10 Pa of the precursor for 2 s and 100 Pa of each co-reactant for 10 s. optB88-vdW is close kin to rev-vdW-DF2, and RPBE has no dispersion, which can give a molecule a false barrier to landing. The model has only the film's own surface and buries free carbon only where a quantity says so, so it can miss the decomposition that ends a real window. It assumes that by-products never return, so that an uphill cycle can run, that a dose of Si or B limits itself, and that just one layer of a compound film can react in a cycle, and mixes freely. It also assumes that H and a co-reactant's own species don't crowd the precursor's, though in DFT's layers they do. Many windows rest on that, so a note gives rev-vdW-DF2's value with shared crowding where it differs. Each cycle has its own list of steps, whose choice can change a carbon-bearing precursor's growth hundreds of times, and decide whether there is any. A full layer can jam, since a step's products need their whole size in it, which can give a false lack of growth. Growth can be very sensitive to those sizes: making one residue 7% smaller cut one cycle's a hundredfold, and giving fragments that differ only in H their own sizes, in place of one, moved some onsets by over 200 K, in several functionals alike. Growth counts as the film's where it's near its composition, the precursor doesn't go on depositing with its residues, and no one foreign solid stays favoured, with over one atom a nm² of its foreign elements on the face, through all the doses (in unlimited growth, the precursor's) of the last cycle, or of most of the last ones where they swing. One usually is after some dose, so a real film may be impure. Growth doesn't count as self-limited where a longer dose of the precursor, or of a co-reactant with Al or Zn, was found to raise the deposit steeply, to several layers. All four functionals put every checked deposition from a halide, a carbonyl or RuO4 too far uphill, by about half of its enthalpy's mean size, so a lack of growth, or etching, may be false even where they agree. This model missed our pass mark against published processes (70% of each outcome right, and temperatures within 50 K, better than guessing their median and 75% in order). So did an earlier version, whose cases guided its changes. It ran at its own doses, on flat faces, and is fitted to no case, but wasn't built blind to any. Growth counted, self-limited or not, at any temperature that the paper tried, unless one foreign solid stayed favoured. The figures are rev-vdW-DF2's. Its new cases are too few for a pass. Of 6 processes that grew the metal, it grew it in 3, but all of those are just old cases with one more dose. In 6 that grew an oxide or a nitride, it grew no metal, but nothing else either. For 7 precursors, its temperatures of decomposition were a mean 219 K from the published ones (42% of the absolute temperature; +162 K with its sign), or 120 K (23%; +40 K) if their carbon can become graphite, against 85 K for guessing their median. Many of the published ones are only upper bounds, and one is disputed. On the old cases, which are no test of the changes, it grew the metal in 19 of the 24 that did (RPBE in 4, and rev-vdW-DF2 in 2 if every adsorbate crowds every other), and wrongly in 3 of the 11 that didn't. It was off by 78 K (16%; +58 K) in 18 lowest reported temperatures of growth, against 47 K for guessing, and by 267 K (50%; +255 K) in 8 of decomposition, or 126 K (24%; +37 K) with graphite, against 86 K. Temperatures outside 50 to 650 °C count as those ends, and without graphite 9 of the 15 precursors didn't decompose below 650 °C. Most of the processes that grew the metal burn the ligands of Ru, Rh or Ir, and none confirms the model's growth from a chloride, or of a silicide or an aluminide. The model also missed our pass mark on published processes for Co, Cu, Ni, Pt, W and four nitrides, with no silicide or aluminide among them. They were listed beforehand, but the model was then changed after runs on closely related cycles, and a few weren't calculated. In rev-vdW-DF2 it grew the metal in 13 of 15 that did (7 if every adsorbate crowds every other, and 4 in RPBE), though two of those were only a Cu precursor's own decomposition. The count stayed at 13 until more of nitrogen's steps were added, which made it 14, but that came after these results had been seen, so the gain is no test. It grew the metal in just 2 of 12 more that had been set aside as poorer tests. It grew a conducting nitride in 2 of 10 that did, and only from 450 °C. Of 28 that gave an oxide, another nitride or nothing, it wrongly grew the conductor in 11 (4 with that crowding), and nothing in 14. With O₂ or O₃ as the only co-reactant, all 12 processes of Co, Cu, Ni and W really gave oxides, but it gave the metal in 7. It was off by a mean 122 K (23% of the absolute temperature; +89 K with its sign) in 11 lowest reported temperatures of growth, most of all on the nitrides, against 79 K for guessing their median. In 11 temperatures of decomposition, many only bounds and none on Cu or Ni, it was off by 264 K (51%; +264 K), or 135 K (26%; +84 K) with graphite, against 66 K. Those figures count as 650 °C the 2 that didn't grow below that, and the 7 that didn't decompose (1 with graphite)."], "members": [{"member": "Ta((CH3)3CN)(N(CH3)2)3", "note": "No temperature can be given in rev-vdW-DF2 and RPBE. Any metal from the precursor by itself grows at this compound face's rates, though it would soon cover the face, so such growth may be false. At 425 to 450 and 550 to 625 °C in optB88-vdW the deposit rises in step with the precursor's dose, though the precursor alone deposits almost nothing. That run has only the shared steps, and may crowd the precursor's own O, N or Si differently, so either result may be false. The precursor's carbon has no sink in the model's main runs, so any that stays shuts the face, and limits the growth by assumption. A lack of deposition by the precursor alone, or a window's upper end, is therefore no sign that it's stable. In the other limit, if its carbon can also become graphite with no barrier, which may be too easy, the precursor alone still stops up to 650 °C in rev-vdW-DF2. Other residues, or fragments that don't reach bare C, can still shut the face, so that is no sign of stability either.", "r²SCAN+rVV10": 823.0, "optB88-vdW": 923.0}, {"member": "Ta(CH3)3Cl2", "note": "No temperature can be given in rev-vdW-DF2, r²SCAN+rVV10, optB88-vdW and RPBE. The precursor's carbon has no sink in the model's main runs, so any that stays shuts the face, and limits the growth by assumption. A lack of deposition by the precursor alone, or a window's upper end, is therefore no sign that it's stable. In the other limit, if its carbon can also become graphite with no barrier, which may be too easy, the precursor alone first goes on depositing at 300 °C in rev-vdW-DF2. Only bare C atoms and chains become graphite, so any other fragments can jam the face, and delay that by over 100 K. "}, {"member": "Ta(CH3O)5", "note": "No temperature can be given in r²SCAN+rVV10, optB88-vdW and RPBE. With shared crowding, none. Any metal from the precursor by itself grows at this compound face's rates, though it would soon cover the face, so such growth may be false. At 650 °C in r²SCAN+rVV10 the deposit rises in step with the precursor's dose, though the precursor alone deposits almost nothing. That run has only the shared steps, and may crowd the precursor's own O, N or Si differently, so either result may be false. The precursor's carbon has no sink in the model's main runs, so any that stays shuts the face, and limits the growth by assumption. A lack of deposition by the precursor alone, or a window's upper end, is therefore no sign that it's stable. In the other limit, if its carbon can also become graphite with no barrier, which may be too easy, the precursor alone still stops up to 650 °C in rev-vdW-DF2. Other residues, or fragments that don't reach bare C, can still shut the face, so that is no sign of stability either. Near or below the simulated amounts of O*, DFT's layers rebuild the face or react, so their saturation is unsure, and a real face may go on reacting.", "rev-vdW-DF2": 773.0}, {"member": "Ta(N(CH3)2)5", "note": "No temperature can be given in rev-vdW-DF2, optB88-vdW and RPBE. Any metal from the precursor by itself grows at this compound face's rates, though it would soon cover the face, so such growth may be false. The precursor's carbon has no sink in the model's main runs, so any that stays shuts the face, and limits the growth by assumption. A lack of deposition by the precursor alone, or a window's upper end, is therefore no sign that it's stable. In the other limit, if its carbon can also become graphite with no barrier, which may be too easy, the precursor alone still stops up to 650 °C in rev-vdW-DF2. Other residues, or fragments that don't reach bare C, can still shut the face, so that is no sign of stability either. Near or below the simulated amounts of N(CH3)2*, DFT's layers rebuild the face or react, so their saturation is unsure, and a real face may go on reacting.", "r²SCAN+rVV10": 898.0}, {"member": "TaBr5", "note": "None up to 923 K in rev-vdW-DF2, r²SCAN+rVV10, optB88-vdW and RPBE. "}, {"member": "TaCl5", "note": "None up to 923 K in rev-vdW-DF2, r²SCAN+rVV10, optB88-vdW and RPBE. "}, {"member": "TaCp(CO)4", "note": "No temperature can be given in rev-vdW-DF2, r²SCAN+rVV10, optB88-vdW and RPBE. The precursor's carbon has no sink in the model's main runs, so any that stays shuts the face, and limits the growth by assumption. A lack of deposition by the precursor alone, or a window's upper end, is therefore no sign that it's stable. In the other limit, if its carbon can also become graphite with no barrier, which may be too easy, the precursor alone still stops up to 650 °C in rev-vdW-DF2. Other residues, or fragments that don't reach bare C, can still shut the face, so that is no sign of stability either. Near or below the simulated amounts of Ta(Cp)*, DFT's layers rebuild the face or react, so their saturation is unsure, and a real face may go on reacting."}, {"member": "TaF5", "note": "None up to 923 K in rev-vdW-DF2, r²SCAN+rVV10, optB88-vdW and RPBE. "}, {"member": "TaH3Cp2", "note": "No temperature can be given in rev-vdW-DF2, r²SCAN+rVV10, optB88-vdW and RPBE. The precursor's carbon has no sink in the model's main runs, so any that stays shuts the face, and limits the growth by assumption. A lack of deposition by the precursor alone, or a window's upper end, is therefore no sign that it's stable. In the other limit, if its carbon can also become graphite with no barrier, which may be too easy, the precursor alone still stops up to 650 °C in rev-vdW-DF2. Other residues, or fragments that don't reach bare C, can still shut the face, so that is no sign of stability either. Near or below the simulated amounts of Ta(Cp)*, DFT's layers rebuild the face or react, so their saturation is unsure, and a real face may go on reacting."}, {"member": "TaI5", "note": "None up to 923 K in rev-vdW-DF2, r²SCAN+rVV10 and optB88-vdW. Any metal from the precursor by itself grows at this compound face's rates, though it would soon cover the face, so such growth may be false. At 650 °C in rev-vdW-DF2 the deposit rises in step with the precursor's dose, though the precursor alone deposits almost nothing. That run has only the shared steps, and may crowd the precursor's own O, N or Si differently, so either result may be false. TaI4 leaves as fast as its vapour pressure in the model allows at 150 °C in rev-vdW-DF2; 125 °C in r²SCAN+rVV10; 200 °C in optB88-vdW. That rate is an upper bound, and the pressure can be several powers of ten off, so any etching, onset or end of growth there is unsure. In rev-vdW-DF2 TaI5's dose is over 10,000 times its vapour pressure at 50 °C, so it would probably just condense there. The model doesn't let it, so any growth there may be false.", "RPBE": 773.0}]}, {"quantity": "the lowest temperature at which one dose of the precursor by itself leaves a C atom a nm² in broken ligands, in K", "methods_and_checks": ["Our own mean-field simulations of thermal ALD on one face of the film, every 25 °C from 50 to 650 °C, with rate constants from plane-wave DFT: rev-vdW-DF2's structures and vibrations, and each functional's single points. Doses are 10 Pa of the precursor for 2 s and 100 Pa of each co-reactant for 10 s. optB88-vdW is close kin to rev-vdW-DF2, and RPBE has no dispersion, which can give a molecule a false barrier to landing. The model has only the film's own surface and buries free carbon only where a quantity says so, so it can miss the decomposition that ends a real window. It assumes that by-products never return, so that an uphill cycle can run, that a dose of Si or B limits itself, and that just one layer of a compound film can react in a cycle, and mixes freely. It also assumes that H and a co-reactant's own species don't crowd the precursor's, though in DFT's layers they do. Many windows rest on that, so a note gives rev-vdW-DF2's value with shared crowding where it differs. Each cycle has its own list of steps, whose choice can change a carbon-bearing precursor's growth hundreds of times, and decide whether there is any. A full layer can jam, since a step's products need their whole size in it, which can give a false lack of growth. Growth can be very sensitive to those sizes: making one residue 7% smaller cut one cycle's a hundredfold, and giving fragments that differ only in H their own sizes, in place of one, moved some onsets by over 200 K, in several functionals alike. Growth counts as the film's where it's near its composition, the precursor doesn't go on depositing with its residues, and no one foreign solid stays favoured, with over one atom a nm² of its foreign elements on the face, through all the doses (in unlimited growth, the precursor's) of the last cycle, or of most of the last ones where they swing. One usually is after some dose, so a real film may be impure. Growth doesn't count as self-limited where a longer dose of the precursor, or of a co-reactant with Al or Zn, was found to raise the deposit steeply, to several layers. All four functionals put every checked deposition from a halide, a carbonyl or RuO4 too far uphill, by about half of its enthalpy's mean size, so a lack of growth, or etching, may be false even where they agree. This model missed our pass mark against published processes (70% of each outcome right, and temperatures within 50 K, better than guessing their median and 75% in order). So did an earlier version, whose cases guided its changes. It ran at its own doses, on flat faces, and is fitted to no case, but wasn't built blind to any. Growth counted, self-limited or not, at any temperature that the paper tried, unless one foreign solid stayed favoured. The figures are rev-vdW-DF2's. Its new cases are too few for a pass. Of 6 processes that grew the metal, it grew it in 3, but all of those are just old cases with one more dose. In 6 that grew an oxide or a nitride, it grew no metal, but nothing else either. For 7 precursors, its temperatures of decomposition were a mean 219 K from the published ones (42% of the absolute temperature; +162 K with its sign), or 120 K (23%; +40 K) if their carbon can become graphite, against 85 K for guessing their median. Many of the published ones are only upper bounds, and one is disputed. On the old cases, which are no test of the changes, it grew the metal in 19 of the 24 that did (RPBE in 4, and rev-vdW-DF2 in 2 if every adsorbate crowds every other), and wrongly in 3 of the 11 that didn't. It was off by 78 K (16%; +58 K) in 18 lowest reported temperatures of growth, against 47 K for guessing, and by 267 K (50%; +255 K) in 8 of decomposition, or 126 K (24%; +37 K) with graphite, against 86 K. Temperatures outside 50 to 650 °C count as those ends, and without graphite 9 of the 15 precursors didn't decompose below 650 °C. Most of the processes that grew the metal burn the ligands of Ru, Rh or Ir, and none confirms the model's growth from a chloride, or of a silicide or an aluminide. The model also missed our pass mark on published processes for Co, Cu, Ni, Pt, W and four nitrides, with no silicide or aluminide among them. They were listed beforehand, but the model was then changed after runs on closely related cycles, and a few weren't calculated. In rev-vdW-DF2 it grew the metal in 13 of 15 that did (7 if every adsorbate crowds every other, and 4 in RPBE), though two of those were only a Cu precursor's own decomposition. The count stayed at 13 until more of nitrogen's steps were added, which made it 14, but that came after these results had been seen, so the gain is no test. It grew the metal in just 2 of 12 more that had been set aside as poorer tests. It grew a conducting nitride in 2 of 10 that did, and only from 450 °C. Of 28 that gave an oxide, another nitride or nothing, it wrongly grew the conductor in 11 (4 with that crowding), and nothing in 14. With O₂ or O₃ as the only co-reactant, all 12 processes of Co, Cu, Ni and W really gave oxides, but it gave the metal in 7. It was off by a mean 122 K (23% of the absolute temperature; +89 K with its sign) in 11 lowest reported temperatures of growth, most of all on the nitrides, against 79 K for guessing their median. In 11 temperatures of decomposition, many only bounds and none on Cu or Ni, it was off by 264 K (51%; +264 K), or 135 K (26%; +84 K) with graphite, against 66 K. Those figures count as 650 °C the 2 that didn't grow below that, and the 7 that didn't decompose (1 with graphite)."], "members": [{"member": "Ta((CH3)3CN)(N(CH3)2)3", "note": "None up to 923 K in RPBE. Perhaps lower in rev-vdW-DF2, r²SCAN+rVV10 and optB88-vdW. With shared crowding, 373 K. Any metal from the precursor by itself grows at this compound face's rates, though it would soon cover the face, so such growth may be false. At 425 to 450 and 550 to 625 °C in optB88-vdW the deposit rises in step with the precursor's dose, though the precursor alone deposits almost nothing. That run has only the shared steps, and may crowd the precursor's own O, N or Si differently, so either result may be false. The precursor's carbon has no sink in the model's main runs, so any that stays shuts the face, and limits the growth by assumption. A lack of deposition by the precursor alone, or a window's upper end, is therefore no sign that it's stable. In the other limit, if its carbon can also become graphite with no barrier, which may be too easy, the precursor alone still stops up to 650 °C in rev-vdW-DF2. Other residues, or fragments that don't reach bare C, can still shut the face, so that is no sign of stability either.", "rev-vdW-DF2": 323.0, "r²SCAN+rVV10": 323.0, "optB88-vdW": 323.0}, {"member": "Ta(CH3)3Cl2", "note": "None up to 923 K in RPBE. Perhaps lower in rev-vdW-DF2, r²SCAN+rVV10 and optB88-vdW. The precursor's carbon has no sink in the model's main runs, so any that stays shuts the face, and limits the growth by assumption. A lack of deposition by the precursor alone, or a window's upper end, is therefore no sign that it's stable. In the other limit, if its carbon can also become graphite with no barrier, which may be too easy, the precursor alone first goes on depositing at 300 °C in rev-vdW-DF2. Only bare C atoms and chains become graphite, so any other fragments can jam the face, and delay that by over 100 K. ", "rev-vdW-DF2": 323.0, "r²SCAN+rVV10": 323.0, "optB88-vdW": 323.0}, {"member": "Ta(CH3O)5", "note": "None up to 923 K in RPBE. Perhaps lower in rev-vdW-DF2 and optB88-vdW. With shared crowding, 423 K. Any metal from the precursor by itself grows at this compound face's rates, though it would soon cover the face, so such growth may be false. At 650 °C in r²SCAN+rVV10 the deposit rises in step with the precursor's dose, though the precursor alone deposits almost nothing. That run has only the shared steps, and may crowd the precursor's own O, N or Si differently, so either result may be false. The precursor's carbon has no sink in the model's main runs, so any that stays shuts the face, and limits the growth by assumption. A lack of deposition by the precursor alone, or a window's upper end, is therefore no sign that it's stable. In the other limit, if its carbon can also become graphite with no barrier, which may be too easy, the precursor alone still stops up to 650 °C in rev-vdW-DF2. Other residues, or fragments that don't reach bare C, can still shut the face, so that is no sign of stability either. Near or below the simulated amounts of O*, DFT's layers rebuild the face or react, so their saturation is unsure, and a real face may go on reacting.", "rev-vdW-DF2": 323.0, "r²SCAN+rVV10": 348.0, "optB88-vdW": 323.0}, {"member": "Ta(N(CH3)2)5", "note": "None up to 923 K in RPBE. Perhaps lower in rev-vdW-DF2 and r²SCAN+rVV10. Any metal from the precursor by itself grows at this compound face's rates, though it would soon cover the face, so such growth may be false. The precursor's carbon has no sink in the model's main runs, so any that stays shuts the face, and limits the growth by assumption. A lack of deposition by the precursor alone, or a window's upper end, is therefore no sign that it's stable. In the other limit, if its carbon can also become graphite with no barrier, which may be too easy, the precursor alone still stops up to 650 °C in rev-vdW-DF2. Other residues, or fragments that don't reach bare C, can still shut the face, so that is no sign of stability either. Near or below the simulated amounts of N(CH3)2*, DFT's layers rebuild the face or react, so their saturation is unsure, and a real face may go on reacting.", "rev-vdW-DF2": 323.0, "r²SCAN+rVV10": 323.0, "optB88-vdW": 348.0}, {"member": "TaCp(CO)4", "note": "None up to 923 K in RPBE. The precursor's carbon has no sink in the model's main runs, so any that stays shuts the face, and limits the growth by assumption. A lack of deposition by the precursor alone, or a window's upper end, is therefore no sign that it's stable. In the other limit, if its carbon can also become graphite with no barrier, which may be too easy, the precursor alone still stops up to 650 °C in rev-vdW-DF2. Other residues, or fragments that don't reach bare C, can still shut the face, so that is no sign of stability either. Near or below the simulated amounts of Ta(Cp)*, DFT's layers rebuild the face or react, so their saturation is unsure, and a real face may go on reacting.", "rev-vdW-DF2": 548.0, "r²SCAN+rVV10": 598.0, "optB88-vdW": 598.0}, {"member": "TaH3Cp2", "note": "None up to 923 K in RPBE. Perhaps lower in rev-vdW-DF2 and r²SCAN+rVV10. With shared crowding, 348 K. The precursor's carbon has no sink in the model's main runs, so any that stays shuts the face, and limits the growth by assumption. A lack of deposition by the precursor alone, or a window's upper end, is therefore no sign that it's stable. In the other limit, if its carbon can also become graphite with no barrier, which may be too easy, the precursor alone still stops up to 650 °C in rev-vdW-DF2. Other residues, or fragments that don't reach bare C, can still shut the face, so that is no sign of stability either. Near or below the simulated amounts of Ta(Cp)*, DFT's layers rebuild the face or react, so their saturation is unsure, and a real face may go on reacting.", "rev-vdW-DF2": 323.0, "r²SCAN+rVV10": 323.0, "optB88-vdW": 348.0}], "agreement": {"margin": 25.0, "all methods": {"on_each_member's_sign": {"agree": 6, "disagree": 0}, "on_each_pair's_order": {"agree": 5, "disagree": 0, "too_close_to_tell": 10}}, "r²SCAN+rVV10 against rev-vdW-DF2": {"on_each_member's_sign": {"agree": 6, "disagree": 0}, "on_each_pair's_order": {"agree": 5, "disagree": 0, "too_close_to_tell": 10}, "mean_difference": 12.5, "mean_absolute_difference_as_percent_of_the_mean_size": 3.5, "mean_absolute_difference_in_changes_between_members_as_percent_of_their_mean_size": 28.9}, "optB88-vdW against rev-vdW-DF2": {"on_each_member's_sign": {"agree": 6, "disagree": 0}, "on_each_pair's_order": {"agree": 5, "disagree": 0, "too_close_to_tell": 10}, "mean_difference": 16.7, "mean_absolute_difference_as_percent_of_the_mean_size": 4.6, "mean_absolute_difference_in_changes_between_members_as_percent_of_their_mean_size": 31.1}}}, {"quantity": "the lowest temperature at which the precursor by itself goes on depositing if its carbon can also become graphite with no barrier, in K", "methods_and_checks": ["Our own mean-field simulations of thermal ALD on one face of the film, every 25 °C from 50 to 650 °C, with rate constants from plane-wave DFT: rev-vdW-DF2's structures and vibrations, and each functional's single points. Doses are 10 Pa of the precursor for 2 s and 100 Pa of each co-reactant for 10 s. optB88-vdW is close kin to rev-vdW-DF2, and RPBE has no dispersion, which can give a molecule a false barrier to landing. The model has only the film's own surface and buries free carbon only where a quantity says so, so it can miss the decomposition that ends a real window. It assumes that by-products never return, so that an uphill cycle can run, that a dose of Si or B limits itself, and that just one layer of a compound film can react in a cycle, and mixes freely. It also assumes that H and a co-reactant's own species don't crowd the precursor's, though in DFT's layers they do. Many windows rest on that, so a note gives rev-vdW-DF2's value with shared crowding where it differs. Each cycle has its own list of steps, whose choice can change a carbon-bearing precursor's growth hundreds of times, and decide whether there is any. A full layer can jam, since a step's products need their whole size in it, which can give a false lack of growth. Growth can be very sensitive to those sizes: making one residue 7% smaller cut one cycle's a hundredfold, and giving fragments that differ only in H their own sizes, in place of one, moved some onsets by over 200 K, in several functionals alike. Growth counts as the film's where it's near its composition, the precursor doesn't go on depositing with its residues, and no one foreign solid stays favoured, with over one atom a nm² of its foreign elements on the face, through all the doses (in unlimited growth, the precursor's) of the last cycle, or of most of the last ones where they swing. One usually is after some dose, so a real film may be impure. Growth doesn't count as self-limited where a longer dose of the precursor, or of a co-reactant with Al or Zn, was found to raise the deposit steeply, to several layers. All four functionals put every checked deposition from a halide, a carbonyl or RuO4 too far uphill, by about half of its enthalpy's mean size, so a lack of growth, or etching, may be false even where they agree. This model missed our pass mark against published processes (70% of each outcome right, and temperatures within 50 K, better than guessing their median and 75% in order). So did an earlier version, whose cases guided its changes. It ran at its own doses, on flat faces, and is fitted to no case, but wasn't built blind to any. Growth counted, self-limited or not, at any temperature that the paper tried, unless one foreign solid stayed favoured. The figures are rev-vdW-DF2's. Its new cases are too few for a pass. Of 6 processes that grew the metal, it grew it in 3, but all of those are just old cases with one more dose. In 6 that grew an oxide or a nitride, it grew no metal, but nothing else either. For 7 precursors, its temperatures of decomposition were a mean 219 K from the published ones (42% of the absolute temperature; +162 K with its sign), or 120 K (23%; +40 K) if their carbon can become graphite, against 85 K for guessing their median. Many of the published ones are only upper bounds, and one is disputed. On the old cases, which are no test of the changes, it grew the metal in 19 of the 24 that did (RPBE in 4, and rev-vdW-DF2 in 2 if every adsorbate crowds every other), and wrongly in 3 of the 11 that didn't. It was off by 78 K (16%; +58 K) in 18 lowest reported temperatures of growth, against 47 K for guessing, and by 267 K (50%; +255 K) in 8 of decomposition, or 126 K (24%; +37 K) with graphite, against 86 K. Temperatures outside 50 to 650 °C count as those ends, and without graphite 9 of the 15 precursors didn't decompose below 650 °C. Most of the processes that grew the metal burn the ligands of Ru, Rh or Ir, and none confirms the model's growth from a chloride, or of a silicide or an aluminide. The model also missed our pass mark on published processes for Co, Cu, Ni, Pt, W and four nitrides, with no silicide or aluminide among them. They were listed beforehand, but the model was then changed after runs on closely related cycles, and a few weren't calculated. In rev-vdW-DF2 it grew the metal in 13 of 15 that did (7 if every adsorbate crowds every other, and 4 in RPBE), though two of those were only a Cu precursor's own decomposition. The count stayed at 13 until more of nitrogen's steps were added, which made it 14, but that came after these results had been seen, so the gain is no test. It grew the metal in just 2 of 12 more that had been set aside as poorer tests. It grew a conducting nitride in 2 of 10 that did, and only from 450 °C. Of 28 that gave an oxide, another nitride or nothing, it wrongly grew the conductor in 11 (4 with that crowding), and nothing in 14. With O₂ or O₃ as the only co-reactant, all 12 processes of Co, Cu, Ni and W really gave oxides, but it gave the metal in 7. It was off by a mean 122 K (23% of the absolute temperature; +89 K with its sign) in 11 lowest reported temperatures of growth, most of all on the nitrides, against 79 K for guessing their median. In 11 temperatures of decomposition, many only bounds and none on Cu or Ni, it was off by 264 K (51%; +264 K), or 135 K (26%; +84 K) with graphite, against 66 K. Those figures count as 650 °C the 2 that didn't grow below that, and the 7 that didn't decompose (1 with graphite)."], "members": [{"member": "Ta((CH3)3CN)(N(CH3)2)3", "note": "No temperature can be given in rev-vdW-DF2 and RPBE. Any metal from the precursor by itself grows at this compound face's rates, though it would soon cover the face, so such growth may be false. At 425 to 450 and 550 to 625 °C in optB88-vdW the deposit rises in step with the precursor's dose, though the precursor alone deposits almost nothing. That run has only the shared steps, and may crowd the precursor's own O, N or Si differently, so either result may be false. The precursor's carbon has no sink in the model's main runs, so any that stays shuts the face, and limits the growth by assumption. A lack of deposition by the precursor alone, or a window's upper end, is therefore no sign that it's stable. In the other limit, if its carbon can also become graphite with no barrier, which may be too easy, the precursor alone still stops up to 650 °C in rev-vdW-DF2. Other residues, or fragments that don't reach bare C, can still shut the face, so that is no sign of stability either.", "r²SCAN+rVV10": 648.0, "optB88-vdW": 573.0}, {"member": "Ta(CH3)3Cl2", "note": "No temperature can be given in RPBE. The precursor's carbon has no sink in the model's main runs, so any that stays shuts the face, and limits the growth by assumption. A lack of deposition by the precursor alone, or a window's upper end, is therefore no sign that it's stable. In the other limit, if its carbon can also become graphite with no barrier, which may be too easy, the precursor alone first goes on depositing at 300 °C in rev-vdW-DF2. Only bare C atoms and chains become graphite, so any other fragments can jam the face, and delay that by over 100 K. ", "rev-vdW-DF2": 573.0, "r²SCAN+rVV10": 823.0, "optB88-vdW": 598.0}, {"member": "Ta(CH3O)5", "note": "No temperature can be given in rev-vdW-DF2, r²SCAN+rVV10, optB88-vdW and RPBE. Any metal from the precursor by itself grows at this compound face's rates, though it would soon cover the face, so such growth may be false. At 650 °C in r²SCAN+rVV10 the deposit rises in step with the precursor's dose, though the precursor alone deposits almost nothing. That run has only the shared steps, and may crowd the precursor's own O, N or Si differently, so either result may be false. The precursor's carbon has no sink in the model's main runs, so any that stays shuts the face, and limits the growth by assumption. A lack of deposition by the precursor alone, or a window's upper end, is therefore no sign that it's stable. In the other limit, if its carbon can also become graphite with no barrier, which may be too easy, the precursor alone still stops up to 650 °C in rev-vdW-DF2. Other residues, or fragments that don't reach bare C, can still shut the face, so that is no sign of stability either. Near or below the simulated amounts of O*, DFT's layers rebuild the face or react, so their saturation is unsure, and a real face may go on reacting."}, {"member": "Ta(N(CH3)2)5", "note": "No temperature can be given in rev-vdW-DF2, optB88-vdW and RPBE. Any metal from the precursor by itself grows at this compound face's rates, though it would soon cover the face, so such growth may be false. The precursor's carbon has no sink in the model's main runs, so any that stays shuts the face, and limits the growth by assumption. A lack of deposition by the precursor alone, or a window's upper end, is therefore no sign that it's stable. In the other limit, if its carbon can also become graphite with no barrier, which may be too easy, the precursor alone still stops up to 650 °C in rev-vdW-DF2. Other residues, or fragments that don't reach bare C, can still shut the face, so that is no sign of stability either. Near or below the simulated amounts of N(CH3)2*, DFT's layers rebuild the face or react, so their saturation is unsure, and a real face may go on reacting.", "r²SCAN+rVV10": 898.0}, {"member": "TaCp(CO)4", "note": "No temperature can be given in rev-vdW-DF2, r²SCAN+rVV10, optB88-vdW and RPBE. The precursor's carbon has no sink in the model's main runs, so any that stays shuts the face, and limits the growth by assumption. A lack of deposition by the precursor alone, or a window's upper end, is therefore no sign that it's stable. In the other limit, if its carbon can also become graphite with no barrier, which may be too easy, the precursor alone still stops up to 650 °C in rev-vdW-DF2. Other residues, or fragments that don't reach bare C, can still shut the face, so that is no sign of stability either. Near or below the simulated amounts of Ta(Cp)*, DFT's layers rebuild the face or react, so their saturation is unsure, and a real face may go on reacting."}, {"member": "TaH3Cp2", "note": "No temperature can be given in rev-vdW-DF2, r²SCAN+rVV10, optB88-vdW and RPBE. The precursor's carbon has no sink in the model's main runs, so any that stays shuts the face, and limits the growth by assumption. A lack of deposition by the precursor alone, or a window's upper end, is therefore no sign that it's stable. In the other limit, if its carbon can also become graphite with no barrier, which may be too easy, the precursor alone still stops up to 650 °C in rev-vdW-DF2. Other residues, or fragments that don't reach bare C, can still shut the face, so that is no sign of stability either. Near or below the simulated amounts of Ta(Cp)*, DFT's layers rebuild the face or react, so their saturation is unsure, and a real face may go on reacting."}], "agreement": {"margin": 25.0, "all methods": {"on_each_member's_sign": {"agree": 2, "disagree": 0}, "on_each_pair's_order": {"agree": 0, "disagree": 0, "too_close_to_tell": 1}}, "optB88-vdW against r²SCAN+rVV10": {"on_each_member's_sign": {"agree": 2, "disagree": 0}, "on_each_pair's_order": {"agree": 0, "disagree": 0, "too_close_to_tell": 1}, "mean_difference": -150.0, "mean_absolute_difference_as_percent_of_the_mean_size": 20.4, "mean_absolute_difference_in_changes_between_members_as_percent_of_their_mean_size": 85.7}}}, {"quantity": "the width of the film's window of self-limited growth up to 400 °C, in K (25 for each temperature in it)", "methods_and_checks": ["Our own mean-field simulations of thermal ALD on one face of the film, every 25 °C from 50 to 650 °C, with rate constants from plane-wave DFT: rev-vdW-DF2's structures and vibrations, and each functional's single points. Doses are 10 Pa of the precursor for 2 s and 100 Pa of each co-reactant for 10 s. optB88-vdW is close kin to rev-vdW-DF2, and RPBE has no dispersion, which can give a molecule a false barrier to landing. The model has only the film's own surface and buries free carbon only where a quantity says so, so it can miss the decomposition that ends a real window. It assumes that by-products never return, so that an uphill cycle can run, that a dose of Si or B limits itself, and that just one layer of a compound film can react in a cycle, and mixes freely. It also assumes that H and a co-reactant's own species don't crowd the precursor's, though in DFT's layers they do. Many windows rest on that, so a note gives rev-vdW-DF2's value with shared crowding where it differs. Each cycle has its own list of steps, whose choice can change a carbon-bearing precursor's growth hundreds of times, and decide whether there is any. A full layer can jam, since a step's products need their whole size in it, which can give a false lack of growth. Growth can be very sensitive to those sizes: making one residue 7% smaller cut one cycle's a hundredfold, and giving fragments that differ only in H their own sizes, in place of one, moved some onsets by over 200 K, in several functionals alike. Growth counts as the film's where it's near its composition, the precursor doesn't go on depositing with its residues, and no one foreign solid stays favoured, with over one atom a nm² of its foreign elements on the face, through all the doses (in unlimited growth, the precursor's) of the last cycle, or of most of the last ones where they swing. One usually is after some dose, so a real film may be impure. Growth doesn't count as self-limited where a longer dose of the precursor, or of a co-reactant with Al or Zn, was found to raise the deposit steeply, to several layers. All four functionals put every checked deposition from a halide, a carbonyl or RuO4 too far uphill, by about half of its enthalpy's mean size, so a lack of growth, or etching, may be false even where they agree. This model missed our pass mark against published processes (70% of each outcome right, and temperatures within 50 K, better than guessing their median and 75% in order). So did an earlier version, whose cases guided its changes. It ran at its own doses, on flat faces, and is fitted to no case, but wasn't built blind to any. Growth counted, self-limited or not, at any temperature that the paper tried, unless one foreign solid stayed favoured. The figures are rev-vdW-DF2's. Its new cases are too few for a pass. Of 6 processes that grew the metal, it grew it in 3, but all of those are just old cases with one more dose. In 6 that grew an oxide or a nitride, it grew no metal, but nothing else either. For 7 precursors, its temperatures of decomposition were a mean 219 K from the published ones (42% of the absolute temperature; +162 K with its sign), or 120 K (23%; +40 K) if their carbon can become graphite, against 85 K for guessing their median. Many of the published ones are only upper bounds, and one is disputed. On the old cases, which are no test of the changes, it grew the metal in 19 of the 24 that did (RPBE in 4, and rev-vdW-DF2 in 2 if every adsorbate crowds every other), and wrongly in 3 of the 11 that didn't. It was off by 78 K (16%; +58 K) in 18 lowest reported temperatures of growth, against 47 K for guessing, and by 267 K (50%; +255 K) in 8 of decomposition, or 126 K (24%; +37 K) with graphite, against 86 K. Temperatures outside 50 to 650 °C count as those ends, and without graphite 9 of the 15 precursors didn't decompose below 650 °C. Most of the processes that grew the metal burn the ligands of Ru, Rh or Ir, and none confirms the model's growth from a chloride, or of a silicide or an aluminide. The model also missed our pass mark on published processes for Co, Cu, Ni, Pt, W and four nitrides, with no silicide or aluminide among them. They were listed beforehand, but the model was then changed after runs on closely related cycles, and a few weren't calculated. In rev-vdW-DF2 it grew the metal in 13 of 15 that did (7 if every adsorbate crowds every other, and 4 in RPBE), though two of those were only a Cu precursor's own decomposition. The count stayed at 13 until more of nitrogen's steps were added, which made it 14, but that came after these results had been seen, so the gain is no test. It grew the metal in just 2 of 12 more that had been set aside as poorer tests. It grew a conducting nitride in 2 of 10 that did, and only from 450 °C. Of 28 that gave an oxide, another nitride or nothing, it wrongly grew the conductor in 11 (4 with that crowding), and nothing in 14. With O₂ or O₃ as the only co-reactant, all 12 processes of Co, Cu, Ni and W really gave oxides, but it gave the metal in 7. It was off by a mean 122 K (23% of the absolute temperature; +89 K with its sign) in 11 lowest reported temperatures of growth, most of all on the nitrides, against 79 K for guessing their median. In 11 temperatures of decomposition, many only bounds and none on Cu or Ni, it was off by 264 K (51%; +264 K), or 135 K (26%; +84 K) with graphite, against 66 K. Those figures count as 650 °C the 2 that didn't grow below that, and the 7 that didn't decompose (1 with graphite)."], "members": [{"member": "Ta((CH3)3CN)(N(CH3)2)3", "note": "Any metal from the precursor by itself grows at this compound face's rates, though it would soon cover the face, so such growth may be false. At 425 to 450 and 550 to 625 °C in optB88-vdW the deposit rises in step with the precursor's dose, though the precursor alone deposits almost nothing. That run has only the shared steps, and may crowd the precursor's own O, N or Si differently, so either result may be false. The precursor's carbon has no sink in the model's main runs, so any that stays shuts the face, and limits the growth by assumption. A lack of deposition by the precursor alone, or a window's upper end, is therefore no sign that it's stable. In the other limit, if its carbon can also become graphite with no barrier, which may be too easy, the precursor alone still stops up to 650 °C in rev-vdW-DF2. Other residues, or fragments that don't reach bare C, can still shut the face, so that is no sign of stability either. Near or below the simulated amounts of Si*, DFT's layers rebuild the face or react, so their saturation is unsure, and a real face may go on reacting.", "rev-vdW-DF2": 0.0, "r²SCAN+rVV10": 0.0, "optB88-vdW": 0.0, "RPBE": 0.0}, {"member": "Ta(CH3)3Cl2", "note": "The precursor's carbon has no sink in the model's main runs, so any that stays shuts the face, and limits the growth by assumption. A lack of deposition by the precursor alone, or a window's upper end, is therefore no sign that it's stable. In the other limit, if its carbon can also become graphite with no barrier, which may be too easy, the precursor alone first goes on depositing at 300 °C in rev-vdW-DF2. Only bare C atoms and chains become graphite, so any other fragments can jam the face, and delay that by over 100 K. Near or below the simulated amounts of Si*, DFT's layers rebuild the face or react, so their saturation is unsure, and a real face may go on reacting.", "rev-vdW-DF2": 0.0, "r²SCAN+rVV10": 0.0, "optB88-vdW": 0.0, "RPBE": 0.0}, {"member": "Ta(CH3O)5", "note": "Any metal from the precursor by itself grows at this compound face's rates, though it would soon cover the face, so such growth may be false. At 650 °C in r²SCAN+rVV10 the deposit rises in step with the precursor's dose, though the precursor alone deposits almost nothing. That run has only the shared steps, and may crowd the precursor's own O, N or Si differently, so either result may be false. The precursor's carbon has no sink in the model's main runs, so any that stays shuts the face, and limits the growth by assumption. A lack of deposition by the precursor alone, or a window's upper end, is therefore no sign that it's stable. In the other limit, if its carbon can also become graphite with no barrier, which may be too easy, the precursor alone still stops up to 650 °C in rev-vdW-DF2. Other residues, or fragments that don't reach bare C, can still shut the face, so that is no sign of stability either. Near or below the simulated amounts of O* and Si*, DFT's layers rebuild the face or react, so their saturation is unsure, and a real face may go on reacting.", "rev-vdW-DF2": 0.0, "r²SCAN+rVV10": 0.0, "optB88-vdW": 0.0, "RPBE": 0.0}, {"member": "Ta(N(CH3)2)5", "note": "Any metal from the precursor by itself grows at this compound face's rates, though it would soon cover the face, so such growth may be false. The precursor's carbon has no sink in the model's main runs, so any that stays shuts the face, and limits the growth by assumption. A lack of deposition by the precursor alone, or a window's upper end, is therefore no sign that it's stable. In the other limit, if its carbon can also become graphite with no barrier, which may be too easy, the precursor alone still stops up to 650 °C in rev-vdW-DF2. Other residues, or fragments that don't reach bare C, can still shut the face, so that is no sign of stability either. Near or below the simulated amounts of N(CH3)2* and Si*, DFT's layers rebuild the face or react, so their saturation is unsure, and a real face may go on reacting.", "rev-vdW-DF2": 0.0, "r²SCAN+rVV10": 0.0, "optB88-vdW": 0.0, "RPBE": 0.0}, {"member": "TaBr5", "note": "With shared crowding, 25 K. TaBr4 leaves as fast as its vapour pressure in the model allows at 125 °C in rev-vdW-DF2; 175 to 200 °C in optB88-vdW. That rate is an upper bound, and the pressure can be several powers of ten off, so any etching, onset or end of growth there is unsure. In rev-vdW-DF2 at 400 °C a dose converts or removes nearly all of the main solid in the one layer within reach, so with a deeper reach it might go on. Near or below the simulated amounts of N* and Si*, DFT's layers rebuild the face or react, so their saturation is unsure, and a real face may go on reacting.", "rev-vdW-DF2": 0.0, "r²SCAN+rVV10": 0.0, "optB88-vdW": 0.0, "RPBE": 0.0}, {"member": "TaCl5", "note": "With shared crowding, 50 K. Near or below the simulated amounts of Si*, DFT's layers rebuild the face or react, so their saturation is unsure, and a real face may go on reacting.", "rev-vdW-DF2": 0.0, "r²SCAN+rVV10": 0.0, "optB88-vdW": 0.0, "RPBE": 0.0}, {"member": "TaCp(CO)4", "note": "The precursor's carbon has no sink in the model's main runs, so any that stays shuts the face, and limits the growth by assumption. A lack of deposition by the precursor alone, or a window's upper end, is therefore no sign that it's stable. In the other limit, if its carbon can also become graphite with no barrier, which may be too easy, the precursor alone still stops up to 650 °C in rev-vdW-DF2. Other residues, or fragments that don't reach bare C, can still shut the face, so that is no sign of stability either. Near or below the simulated amounts of Ta(Cp)* and Si*, DFT's layers rebuild the face or react, so their saturation is unsure, and a real face may go on reacting.", "rev-vdW-DF2": 0.0, "r²SCAN+rVV10": 0.0, "optB88-vdW": 0.0, "RPBE": 0.0}, {"member": "TaF5", "note": "Near or below the simulated amounts of Si*, DFT's layers rebuild the face or react, so their saturation is unsure, and a real face may go on reacting.", "rev-vdW-DF2": 0.0, "r²SCAN+rVV10": 0.0, "optB88-vdW": 0.0, "RPBE": 0.0}, {"member": "TaH3Cp2", "note": "The precursor's carbon has no sink in the model's main runs, so any that stays shuts the face, and limits the growth by assumption. A lack of deposition by the precursor alone, or a window's upper end, is therefore no sign that it's stable. In the other limit, if its carbon can also become graphite with no barrier, which may be too easy, the precursor alone still stops up to 650 °C in rev-vdW-DF2. Other residues, or fragments that don't reach bare C, can still shut the face, so that is no sign of stability either. Near or below the simulated amounts of Ta(Cp)* and Si*, DFT's layers rebuild the face or react, so their saturation is unsure, and a real face may go on reacting.", "rev-vdW-DF2": 0.0, "r²SCAN+rVV10": 0.0, "optB88-vdW": 0.0, "RPBE": 0.0}, {"member": "TaI5", "note": "Any metal from the precursor by itself grows at this compound face's rates, though it would soon cover the face, so such growth may be false. At 650 °C in rev-vdW-DF2 the deposit rises in step with the precursor's dose, though the precursor alone deposits almost nothing. That run has only the shared steps, and may crowd the precursor's own O, N or Si differently, so either result may be false. TaI4 leaves as fast as its vapour pressure in the model allows at 150 to 175 °C in rev-vdW-DF2; 125 °C in r²SCAN+rVV10; 200 to 250 °C in optB88-vdW. That rate is an upper bound, and the pressure can be several powers of ten off, so any etching, onset or end of growth there is unsure. In rev-vdW-DF2 TaI5's dose is over 10,000 times its vapour pressure at 50 °C, so it would probably just condense there. The model doesn't let it, so any growth there may be false. In rev-vdW-DF2 at 325 to 400 °C a dose converts or removes nearly all of the main solid in the one layer within reach, so with a deeper reach it might go on. Near or below the simulated amounts of N* and Si*, DFT's layers rebuild the face or react, so their saturation is unsure, and a real face may go on reacting.", "rev-vdW-DF2": 0.0, "r²SCAN+rVV10": 0.0, "optB88-vdW": 0.0}]}]}